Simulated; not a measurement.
{"series": "Adsorption of AlMeCl2 on monoclinic HfO₂(-111)", "what_changes": "how the surface is ended", "about": "These values are gathered from the members' own records, and the series may have further members that aren't given here. A pair of members is compared in the methods that have both. The methods disagree on it if two put it in opposite orders, each by more than any stated margin, and it's otherwise too close to tell if one is within that margin. Signs are counted likewise. A percentage is null where the mean size is within the margin. Agreement between methods doesn't show that they're right.", "quantities": [{"quantity": "adsorption energy, in eV", "methods_and_checks": ["Plane-wave PAW DFT, with one adsorbate in a periodic slab's cell. A learned potential proposed the poses, r²SCAN+rVV10 relaxed the best, and the other functionals took its lowest structure, which they relaxed again on metals and left as it was elsewhere, so another form may be lower in them. Each value is for the lowest structure found in which the adsorbate stays whole, counted from the clean slab and the free adsorbate, and is negative for binding. A member that reacted in every start, or in effect in its lowest structure, is missing. Reactions weren't searched for and no barrier was calculated, so a member with no remark on a lower product may be only metastable too. Members can also differ in their cell, as each one's coverage shows, and unlike surfaces in their slab's thickness and in how fully they're ended."], "members": [{"member": "bare monoclinic HfO₂(-111)", "note": "0.8 per nm²; Al bonded to the surface's O at 1.75 Å; counted from the monomer, though its vapour can be largely dimers; its class is unchecked against measurements", "r²SCAN+rVV10": -3.44, "rev-vdW-DF2": -3.01, "RPBE-D3": -2.76, "HSE06-D3": -3.6, "ωB97M-V": -3.53}, {"member": "fluorinated monoclinic HfO₂(-111), with 18.3 F per nm²", "note": "0.8 per nm²; Cl bonded to the surface's Hf at 2.56 Å, with 2 Hf–O and 2 Hf–F bonds of the slab opened; counted from a metastable form of the clean slab; counted from the monomer, though its vapour can be largely dimers; its class is unchecked against measurements", "r²SCAN+rVV10": -1.53, "rev-vdW-DF2": -1.33, "RPBE-D3": -1.23, "HSE06-D3": -1.61, "ωB97M-V": -1.67}, {"member": "hydroxylated monoclinic HfO₂(-111), with 2.3 terminal OH and 2.3 bridging OH per nm²", "note": "0.8 per nm²; Cl bonded to the surface's Hf at 2.58 Å, hydrogen-bonded, with 1 Hf–O bond of the slab opened; counted from the monomer, though its vapour can be largely dimers; its class is unchecked against measurements", "r²SCAN+rVV10": -3.22, "rev-vdW-DF2": -2.74, "RPBE-D3": -2.46, "HSE06-D3": -3.38, "ωB97M-V": -3.26}], "agreement": {"margin": 0.05, "all methods": {"on_each_member's_sign": {"agree": 3, "disagree": 0}, "on_each_pair's_order": {"agree": 3, "disagree": 0}}, "rev-vdW-DF2 against r²SCAN+rVV10": {"on_each_member's_sign": {"agree": 3, "disagree": 0}, "on_each_pair's_order": {"agree": 3, "disagree": 0}, "mean_difference": 0.37, "mean_absolute_difference_as_percent_of_the_mean_size": 13.6, "mean_absolute_difference_in_changes_between_members_as_percent_of_their_mean_size": 14.7}, "RPBE-D3 against r²SCAN+rVV10": {"on_each_member's_sign": {"agree": 3, "disagree": 0}, "on_each_pair's_order": {"agree": 3, "disagree": 0}, "mean_difference": 0.58, "mean_absolute_difference_as_percent_of_the_mean_size": 21.2, "mean_absolute_difference_in_changes_between_members_as_percent_of_their_mean_size": 24.1}, "HSE06-D3 against r²SCAN+rVV10": {"on_each_member's_sign": {"agree": 3, "disagree": 0}, "on_each_pair's_order": {"agree": 3, "disagree": 0}, "mean_difference": -0.133, "mean_absolute_difference_as_percent_of_the_mean_size": 4.9, "mean_absolute_difference_in_changes_between_members_as_percent_of_their_mean_size": 4.2}, "ωB97M-V against r²SCAN+rVV10": {"on_each_member's_sign": {"agree": 3, "disagree": 0}, "on_each_pair's_order": {"agree": 3, "disagree": 0}, "mean_difference": -0.09, "mean_absolute_difference_as_percent_of_the_mean_size": 3.3, "mean_absolute_difference_in_changes_between_members_as_percent_of_their_mean_size": 5.2}}}]}